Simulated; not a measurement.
{"material": "R-3c Ga₂O₃(0001) on Fm-3m PbS(111)", "family": "junctions of semiconductors and insulators", "design": {"substrate": "PbS", "film": "Ga2O3 R-3c", "fit": 1}, "method": "One abrupt interface between two stoichiometric slabs in vacuum, at 0 K, with the film strained to the substrate. Indices are on the axes of each space group's standard setting. Each crystal was relaxed beforehand in r²SCAN+rVV10 in VASP. The learned potential PET-MAD ranked its faces and endings, and with D3 chose the arrangement, and but for magnetic metals and some other magnets set the film's thinning and inner displacements and each slab's far face, which DFT holds as they are. r²SCAN+rVV10 in our DFT code (PAW, 480 eV, dipole correction) relaxed up to 6 Å on each side of the interface, and the same atoms of each slab alone, for up to three pairs of endings. The values are those of the pair with the highest work of separation less the cost of its two cuts, which is the potential's less what the bare slabs gain in DFT. Band edges are those of the unstrained bulk crystals in HSE06, plus any spin–orbit shift, lined up by the atoms' potentials in each slab's middle, and followed to the interface along any field there. The spin–orbit shifts of PbS are HSE06's own, on that build. They're how far the whole zone's edges move, against the mean potential, when the coupling is turned on. The spin–orbit shifts of Ga₂O₃ are from r²SCAN in VASP.", "check_against_measurements": {"summary": "The valence offsets were compared with published measurements on 103 pairs, whatever face was measured, and the conduction offsets on 40, many of them derived from measured gaps. They were 0.91 and 0.93 eV off (root mean square). Half of the valence offsets were within 0.38 eV, but 19 missed by over 1 eV, and the worst by 3.9 eV. Sorted afterwards, those with a face that is said to be made neutral by a partly filled plane, or with a warning of a field, did no better than predicting no change, and those with a gap of over 6 eV were about 1.2 eV off. The work and the dipole are unchecked. About a fifth of the library was added after this comparison: most of its magnets, ordered alloys and semimetals, every crystal of over 24 atoms, and those with Pr, Nd or a noble gas.", "properties": {"valence offset": {"bar": "missed, with a mean error in a change of 0.92 eV, against a bar of 0.35 and 1.76 for predicting no change", "least_change_taken_as_resolved": "0.95 eV"}, "conduction offset": {"bar": "missed, with a mean error in a change of 0.70 eV, against a bar of 0.35 and 1.42 for predicting no change", "least_change_taken_as_resolved": "0.95 eV"}}}, "known_limit": "Our DFT code often warns that a k-mesh, which is shifted off Γ, lacks the crystal's symmetry. For 107 bulk crystals with that warning, the HSE06 gaps were within 0.1 eV of VASP's. Its effect on the slabs is untested.", "warnings": ["Nothing tests how far the two crystals would react in time, or whether this interface could be grown. Other faces, endings or oxygen contents can give very different values."], "caution": "Some of these results are doubtful; see the notes after them.", "substrate": {"formula": "PbS", "space_group": "Fm-3m", "lattice_lengths_A": [5.944, 5.944, 5.944], "face": "(111)", "cells_in_the_ending": 2, "outer_planes_before_relaxing": "Pb, S₂ at 1.7 Å", "on_the_relaxed_bare_face": "each element's outermost atom lies at a depth of 0.0 Å for Pb and 1.3 Å for S", "hse06_gap_eV": 0.3, "r2scan_rvv10_gap_without_spin_orbit_coupling_eV": 0.59, "spin_orbit_coupling_included": true, "bare_ionisation_energy_eV": 4.01, "bare_electron_affinity_eV": 3.71}, "film": {"formula": "Ga2O3", "space_group": "R-3c", "lattice_lengths_A": [4.985, 4.985, 13.421], "face": "(0001)", "cells_in_the_ending": 1, "outer_planes_before_relaxing": "Ga, O₃ at 0.8 Å, Ga at 1.6 Å, Ga at 2.2 Å", "on_the_relaxed_bare_face": "each element's outermost atom lies at a depth of 0.0 Å for Ga and 0.2 Å for O", "note": "The lattice lengths are the unstrained crystal's, and the bare levels the strained film's.", "hse06_gap_eV": 4.63, "r2scan_rvv10_gap_without_spin_orbit_coupling_eV": 3.53, "spin_orbit_coupling_included": true, "bare_ionisation_energy_eV": 7.61, "bare_electron_affinity_eV": 2.98}, "fit": "3 cells of Ga₂O₃(0001) on 4 of PbS(111), with [01-10] along [01-1], in 61.2 Å² and 176 atoms; the film is strained by −2.6% and −2.6% in the plane and +2.1% along its normal", "values": {"valence_offset_eV": -3.56, "conduction_offset_eV": 0.77, "work_of_separation_J_per_m2": 0.99, "shortest_distance_across_A": 2.25, "interface_dipole_eV": 0.04, "alignment": "straddling (type I), with the lower conduction edge in PbS and the higher valence edge in PbS"}, "standard_errors": {}, "definitions": {"valence_offset_eV": "The film's valence edge less the substrate's.", "conduction_offset_eV": "The film's conduction edge less the substrate's.", "work_of_separation_J_per_m2": "The energy to part the interface into two relaxed slabs, with the film still strained.", "shortest_distance_across_A": "The shortest distance between an atom of the substrate and one of the film.", "interface_dipole_eV": "How far joining raises the film's levels against the substrate's, from where a common vacuum level puts them."}, "search": ["the learned potential PET-MAD, with D3's dispersion, relaxed 32 placings, and has a work of separation of 1.03 J/m² for this one", "PbS(111) is made neutral by a partly filled outer plane, and ends, before relaxing and in 2 cells of its face, in Pb, S₂ at 1.7 Å", "Ga₂O₃ ends, before relaxing and in one cell of its face, in Ga, O₃ at 0.8 Å, Ga at 1.6 Å, Ga at 2.2 Å"], "other_endings": [], "bonding": "shortest distance across 2.25 Å (Ga–S, the film's atom first); contacts within 1.17 times their covalent radii and 0.7 Å of both atoms' shortest: Ga–S 3.3 per nm² at 2.25–2.26 Å, O–Pb 1.6 per nm² at 2.43 Å", "structure": {"cell_A": [[4.203, 7.28, 0.0], [-8.407, 0.0, 0.0], [0.0, 0.0, 56.0]], "symbols": "Pb S S Pb Pb S S Pb Pb S S Pb Pb S S Pb Pb S S Pb Pb S S Pb Pb S S Pb Pb S S Pb Pb S S Pb Pb S S Pb Pb S S Pb Pb S S Pb Pb S S Pb Pb S S Pb Ga O O O Ga Ga O O O Ga Ga O O O Ga Ga O O O Ga Ga O O O Ga Ga O O O Ga Ga O O O Ga Ga O O O Ga Ga O O O Ga Ga O O O Ga Ga O O O Ga Ga O O O Ga Ga O O O Ga Ga O O O Ga Ga O O O Ga Ga O O O Ga Ga O O O Ga Ga O O O Ga Ga O O O Ga Ga O O O Ga Ga O O O Ga Ga O O O Ga Ga O O O Ga Ga O O O Ga", "substrate_atoms": 56, "positions_from_the_learned_potential_A": [[-2.1, 6.24, 7.13], [-4.2, 5.03, 8.45], [-2.11, 1.09, 8.65], [-4.21, 0.05, 10.29], [-2.1, 3.64, 10.29], [-2.1, 5.99, 12.05], [-4.2, 2.51, 11.96], [-2.1, 1.21, 13.74], [-4.2, 4.85, 13.74], [-4.2, 0.0, 15.45], [-2.1, 3.64, 15.45], [-4.2, 2.43, 17.17], [-2.1, 6.07, 17.17], [-2.1, 1.21, 18.89], [-4.2, 4.85, 18.89], [-2.1, 3.64, 20.6], [0.0, 0.0, 20.6], [-4.2, 2.43, 22.32], [-2.1, 6.07, 22.32], [-4.2, 4.85, 24.03], [-2.1, 1.21, 24.03], [-2.09, 3.69, 25.56], [4.13, 7.28, 25.92], [-2.07, 6.05, 27.62], [-4.25, 2.42, 27.32], [-4.26, 4.8, 28.88], [-1.28, 0.67, 29.69], [-2.61, 2.94, 30.65], [2.11, 6.24, 7.13], [0.0, 5.03, 8.45], [-6.31, 1.09, 8.65], [-0.0, 0.05, 10.29], [-6.3, 3.64, 10.29], [2.1, 5.99, 12.05], [0.0, 2.51, 11.96], [-6.3, 1.21, 13.74], [0.0, 4.85, 13.74], [0.0, 0.0, 15.45], [2.1, 3.64, 15.45], [-0.0, 2.43, 17.17], [2.1, 6.07, 17.17], [-6.3, 1.21, 18.89], [0.0, 4.85, 18.89], [2.1, 3.64, 20.6], [-4.2, 0.0, 20.6], [-0.0, 2.43, 22.32], [2.1, 6.07, 22.32], [-0.0, 4.85, 24.03], [-6.3, 1.21, 24.03], [-6.23, 3.59, 25.8], [-0.05, 7.27, 25.55], [2.19, 6.1, 27.59], [0.13, 2.2, 27.7], [-0.43, 4.77, 29.74], [-6.13, 1.24, 28.98], [2.07, 3.65, 30.7], [-0.68, 5.18, 48.87], [-0.62, 3.43, 48.67], [0.8, 6.1, 48.67], [-2.22, 1.14, 48.67], [-2.08, 2.75, 47.72], [0.72, 2.75, 47.39], [-0.77, 2.01, 46.37], [-2.09, 4.25, 46.37], [-3.37, 1.99, 46.37], [-0.68, 5.18, 45.49], [-2.08, 2.75, 44.95], [-1.96, 5.92, 44.08], [-0.68, 3.7, 44.08], [0.6, 5.92, 44.08], [0.73, 2.75, 43.21], [-0.68, 5.18, 42.66], [-2.2, 4.44, 41.8], [0.73, 4.23, 41.8], [-0.55, 2.01, 41.8], [-2.08, 2.75, 40.93], [0.73, 2.75, 40.38], [-3.36, 3.49, 39.51], [-2.08, 1.27, 39.51], [-0.8, 3.49, 39.51], [-0.68, 5.18, 38.65], [-2.08, 2.75, 38.1], [0.61, 4.44, 37.2], [-0.68, 6.68, 37.18], [-1.97, 4.44, 37.19], [0.69, 2.74, 36.36], [-0.7, 5.2, 35.78], [-0.58, 3.49, 34.94], [0.72, 6.13, 34.94], [-2.21, 1.07, 34.95], [-2.05, 2.72, 33.94], [0.63, 2.73, 33.56], [-0.8, 2.03, 32.57], [-2.11, 4.29, 32.61], [-3.38, 1.95, 32.67], [-0.67, 5.26, 31.96], [-0.68, 0.32, 48.87], [-4.82, 5.86, 48.67], [-7.6, 1.25, 48.67], [1.99, 3.57, 48.67], [2.13, 5.18, 47.72], [-3.48, 5.18, 47.39], [-4.97, 4.43, 46.37], [2.12, 6.68, 46.37], [0.83, 4.41, 46.37], [-0.68, 0.32, 45.49], [2.13, 5.18, 44.95], [-1.96, 1.06, 44.08], [3.53, 6.13, 44.08], [0.6, 1.06, 44.08], [-3.48, 5.18, 43.21], [-0.68, 0.32, 42.66], [2.01, 6.86, 41.8], [-3.48, 6.65, 41.8], [-4.76, 4.44, 41.8], [2.13, 5.18, 40.93], [-3.48, 5.18, 40.38], [0.85, 5.92, 39.51], [2.13, 3.7, 39.51], [3.41, 5.92, 39.51], [-0.68, 0.32, 38.65], [2.13, 5.18, 38.1], [-3.59, 6.88, 37.21], [-0.69, 1.8, 37.22], [2.27, 6.85, 37.23], [-3.48, 5.22, 36.33], [-0.66, 0.32, 35.79], [-4.77, 5.9, 34.93], [0.73, 1.26, 34.9], [-6.31, 3.5, 34.86], [2.12, 5.22, 33.91], [-3.48, 5.23, 33.5], [-4.94, 4.39, 32.64], [2.11, 6.66, 32.63], [0.8, 4.4, 32.68], [-0.71, 0.31, 31.87], [-4.88, 2.75, 48.87], [-4.82, 1.01, 48.67], [-3.4, 3.68, 48.67], [-2.22, 6.0, 48.67], [-6.28, 0.32, 47.72], [-3.48, 0.32, 47.39], [-0.77, 6.86, 46.37], [-6.29, 1.83, 46.37], [-3.37, 6.84, 46.37], [-4.88, 2.75, 45.49], [-6.28, 0.32, 44.95], [-6.16, 3.49, 44.08], [-4.88, 1.27, 44.08], [-3.6, 3.49, 44.08], [-3.48, 0.32, 43.21], [-4.88, 2.75, 42.66], [-6.4, 2.01, 41.8], [-3.48, 1.8, 41.8], [-0.55, 6.86, 41.8], [-6.28, 0.32, 40.93], [-3.48, 0.32, 40.38], [-7.56, 1.06, 39.51], [-2.08, 6.13, 39.51], [-5.0, 1.06, 39.51], [-4.88, 2.75, 38.65], [-6.28, 0.32, 38.1], [-3.6, 1.98, 37.22], [-4.85, 4.24, 37.23], [-6.19, 2.03, 37.23], [-3.43, 0.29, 36.36], [-4.89, 2.75, 35.97], [-4.86, 1.2, 34.77], [-3.54, 3.6, 34.83], [-2.22, 5.93, 34.89], [-6.36, 0.3, 33.78], [-3.45, 0.26, 33.52], [-0.75, 6.92, 32.64], [-6.37, 1.93, 32.59], [-3.41, 6.81, 32.54], [-4.9, 2.7, 33.38]], "relaxed_positions_A": [[-2.1, 6.24, 7.13], [-4.2, 5.03, 8.45], [-2.11, 1.09, 8.65], [-4.21, 0.05, 10.29], [-2.1, 3.64, 10.29], [-2.1, 5.99, 12.05], [-4.2, 2.51, 11.96], [-2.1, 1.21, 13.74], [-4.2, 4.85, 13.74], [-4.2, 0.0, 15.45], [-2.1, 3.64, 15.45], [-4.2, 2.43, 17.17], [-2.1, 6.07, 17.17], [-2.1, 1.21, 18.89], [-4.2, 4.85, 18.89], [-2.1, 3.64, 20.6], [0.0, 0.0, 20.6], [-4.2, 2.43, 22.32], [-2.1, 6.07, 22.32], [-4.2, 4.85, 24.03], [-2.1, 1.21, 24.03], [-2.1, 3.7, 25.61], [4.14, 7.27, 25.96], [-2.09, 6.05, 27.57], [-4.22, 2.39, 27.35], [-4.29, 4.82, 28.92], [-1.32, 0.67, 29.74], [-2.6, 2.96, 30.64], [2.11, 6.24, 7.13], [0.0, 5.03, 8.45], [-6.31, 1.09, 8.65], [-0.0, 0.05, 10.29], [-6.3, 3.64, 10.29], [2.1, 5.99, 12.05], [0.0, 2.51, 11.96], [-6.3, 1.21, 13.74], [0.0, 4.85, 13.74], [0.0, 0.0, 15.45], [2.1, 3.64, 15.45], [0.0, 2.43, 17.17], [2.1, 6.07, 17.17], [-6.3, 1.21, 18.89], [0.0, 4.85, 18.89], [2.1, 3.64, 20.6], [-4.2, 0.0, 20.6], [0.0, 2.43, 22.32], [2.1, 6.07, 22.32], [0.0, 4.85, 24.03], [-6.3, 1.21, 24.03], [-6.24, 3.59, 25.88], [-0.07, 7.27, 25.6], [2.17, 6.07, 27.55], [0.11, 2.22, 27.66], [-0.43, 4.77, 29.79], [-6.16, 1.25, 29.01], [2.09, 3.63, 30.62], [-0.66, 5.18, 48.89], [-0.61, 3.44, 48.69], [0.81, 6.11, 48.69], [-2.21, 1.15, 48.69], [-2.07, 2.75, 47.74], [0.74, 2.76, 47.42], [-0.76, 2.01, 46.39], [-2.08, 4.26, 46.39], [-3.36, 1.99, 46.39], [-0.67, 5.18, 45.51], [-2.07, 2.75, 44.97], [-1.95, 5.92, 44.1], [-0.67, 3.7, 44.1], [0.62, 5.92, 44.1], [0.74, 2.75, 43.24], [-0.66, 5.18, 42.69], [-2.19, 4.44, 41.82], [0.74, 4.23, 41.82], [-0.54, 2.02, 41.82], [-2.07, 2.75, 40.95], [0.74, 2.75, 40.4], [-3.35, 3.49, 39.54], [-2.07, 1.28, 39.54], [-0.79, 3.49, 39.54], [-0.66, 5.18, 38.67], [-2.07, 2.75, 38.12], [0.62, 4.44, 37.24], [-0.67, 6.68, 37.23], [-1.96, 4.44, 37.23], [0.71, 2.75, 36.37], [-0.68, 5.2, 35.8], [-0.57, 3.49, 34.99], [0.74, 6.14, 35.0], [-2.2, 1.08, 35.0], [-2.03, 2.73, 33.97], [0.65, 2.74, 33.59], [-0.78, 2.02, 32.64], [-2.08, 4.29, 32.68], [-3.36, 1.95, 32.71], [-0.64, 5.25, 31.98], [-0.66, 0.33, 48.89], [-4.81, 5.86, 48.69], [-7.59, 1.25, 48.69], [2.0, 3.57, 48.69], [2.14, 5.18, 47.74], [-3.47, 5.18, 47.42], [-4.96, 4.44, 46.39], [2.13, 6.69, 46.39], [0.84, 4.42, 46.39], [-0.67, 0.33, 45.51], [2.14, 5.18, 44.97], [-1.95, 1.07, 44.1], [3.54, 6.13, 44.1], [0.62, 1.07, 44.1], [-3.47, 5.18, 43.24], [-0.66, 0.33, 42.69], [2.02, 6.87, 41.82], [-3.47, 6.66, 41.82], [-4.75, 4.44, 41.82], [2.14, 5.18, 40.95], [-3.47, 5.18, 40.4], [0.86, 5.92, 39.54], [2.14, 3.7, 39.54], [3.42, 5.92, 39.54], [-0.66, 0.33, 38.67], [2.14, 5.18, 38.12], [-3.58, 6.88, 37.26], [-0.67, 1.8, 37.26], [2.27, 6.86, 37.27], [-3.47, 5.22, 36.35], [-0.65, 0.33, 35.81], [-4.76, 5.9, 34.99], [0.75, 1.27, 34.96], [-6.3, 3.51, 34.93], [2.14, 5.22, 33.94], [-3.47, 5.23, 33.53], [-4.93, 4.39, 32.71], [2.14, 6.67, 32.69], [0.81, 4.4, 32.75], [-0.7, 0.32, 31.88], [-4.87, 2.75, 48.89], [-4.81, 1.01, 48.69], [-3.39, 3.68, 48.69], [-2.21, 6.0, 48.69], [-6.27, 0.33, 47.74], [-3.47, 0.33, 47.42], [-0.76, 6.87, 46.39], [-6.28, 1.83, 46.39], [-3.36, 6.85, 46.39], [-4.87, 2.75, 45.51], [-6.27, 0.33, 44.97], [-6.15, 3.49, 44.1], [-4.87, 1.28, 44.1], [-3.59, 3.49, 44.1], [-3.47, 0.33, 43.24], [-4.87, 2.75, 42.69], [-6.39, 2.01, 41.82], [-3.47, 1.81, 41.82], [-0.54, 6.87, 41.82], [-6.27, 0.33, 40.95], [-3.47, 0.33, 40.4], [-7.55, 1.07, 39.54], [-2.07, 6.13, 39.54], [-4.99, 1.07, 39.54], [-4.87, 2.75, 38.67], [-6.27, 0.33, 38.12], [-3.59, 1.98, 37.27], [-4.84, 4.24, 37.28], [-6.17, 2.03, 37.28], [-3.42, 0.3, 36.38], [-4.87, 2.76, 35.99], [-4.84, 1.2, 34.83], [-3.51, 3.61, 34.9], [-2.21, 5.94, 34.94], [-6.34, 0.3, 33.82], [-3.43, 0.27, 33.55], [-0.73, 6.89, 32.7], [-6.36, 1.91, 32.65], [-3.41, 6.82, 32.6], [-4.89, 2.69, 33.38]], "largest_force_eV_per_A": 0.05}, "notes_on_the_results": {"warnings": ["PbS's bare levels, and so the dipole, are those of its partly filled plane, and may be far from a real surface's. So may the line-up, where the crystals hardly bond.", "Spin–orbit coupling may close or invert PbS's gap, so its edges may be out by a few tenths of an eV.", "The joined cell has rearranged, moving an atom of Ga in Ga₂O₃ by 1.6 Å, and another search could end elsewhere.", "The comparison with measurements had no search of the whole zone, and took every spin–orbit shift from r²SCAN, so it doesn't test how the edges of PbS are found here."]}, "run_times": ["structure search with the learned potential PET-MAD and D3 (176 atoms): 548 s on 16 vCPUs (AMD EPYC).", "r²SCAN+rVV10 potentials and edges of a bulk crystal in our DFT code, 2 runs (2 to 10 atoms): 5 s each on 16 vCPUs (AMD EPYC).", "HSE06 band edges of a bulk crystal in our DFT code, 2 runs (2 to 10 atoms): 7 to 8 s each on 16 vCPUs (AMD EPYC).", "r²SCAN+rVV10 relaxation of a slab in our DFT code, 3 runs (56 to 176 atoms): 29 to 323 s each on 16 vCPUs (AMD EPYC).", "r²SCAN+rVV10 single point of a slab in our DFT code (176 atoms): 244 s on 60 vCPUs (Intel Xeon).", "r²SCAN+rVV10 single point of a slab in our DFT code, 2 runs (56 to 120 atoms): 33 to 76 s each on 16 vCPUs (AMD EPYC).", "HSE06 band edges of PbS, at listed points and over the zone, in our DFT code (2 atoms): 9 s on 16 vCPUs (AMD EPYC).", "HSE06 band edges of PbS over the zone, without and with spin–orbit coupling, each started from r²SCAN, in our DFT code (2 atoms): 54 s on 16 vCPUs (Intel Xeon).", "HSE06 band edges of Ga₂O₃, at listed points and over the zone, in our DFT code (10 atoms): 16 s on 16 vCPUs (Intel Xeon)."]}